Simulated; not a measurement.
{"title": "The binding of Ru–O pairs in NiAl", "host": {"structure": "CsCl type", "space_group": "Pm-3m (221)", "sites_in_the_supercell": 108, "its_shortest_side_Å": 12.1}, "method": "Plane-wave PAW DFT in VASP 6.6.1, at 0 K and with no zero-point energy, in one periodic supercell of the ideal crystal. The learned potential PET-MAD proposed starts, and r²SCAN relaxed them. PBEsol and RPBE are single points on those structures, scaled to each one's own volume, and might themselves prefer others. All three share r²SCAN's corrections for a denser k-mesh and for elastic images. Relaxations were at a fixed lattice, at 420 eV on a 2×2×2 Γ-centred mesh. The pairs' began shaken, and any symmetry that they nearly ended with was then made exact. The guests' values are from final single points at 500 eV, on a 4×4×4 Γ-centred mesh, with Gaussian smearing of 0.2 eV extrapolated to none. The denser mesh is 6×6×6 Γ-centred, with r²SCAN's density held, so VASP warns of its stress and forces, which aren't used. The potential relaxed 20 placings of the pair, and r²SCAN 6 of those: the nearest few, and the potential's lowest. So a lower form, or a bound one further apart, can have been missed. Sites are compared without the correction for images, with each of the host's elements equally far under its pure form, and another composition can favour another site. Alone, Ru was first relaxed without spin, and then given a starting moment in the final point. No lone moment over 0.15 μB lasted, and the pairs ran without spin. A run with spin began with a few cycles of PBEsol+U, which aren't meant to converge, so that its moments started full. No value has a U.", "definitions": "A binding energy is the total energy of the two lone guests' cells, less that of the pair's cell and the perfect one, so it's positive where they attract. It's corrected for each cell's elastic energy with its periodic images, by point dipoles in an anisotropic continuum, from r²SCAN's stresses and stiffness in all three methods. Each guest is on the site that r²SCAN found lowest for it alone, of those listed as tried, and may shift in a pair. Only the lowest place of each sort is given, and another, such as a second kind of void, can lie within 0.03 eV. The host lacks only the atoms that the guests replace. No further vacancy, antisite or third guest takes part, and nothing precipitates, though any of those may lie far lower. Spins are collinear, with no spin–orbit coupling. A relaxation volume is that by which the free crystal would swell, and a moment is that in the atom's own sphere. A guest's neighbours are the host's atoms up to 0.35 Å beyond its nearest. A lone guest's offset of under 0.1 Å from its site may only be left from a shaken start.", "lab_check": "Pairs in compounds haven't been checked against measurements.", "known_errors": "The cell's size is probably the largest error. Going from 108 to 256 atoms moved r²SCAN's binding energy of the closest pair by 0.004 eV (2%) for Al–Al in Cu and 0.005 (10%) for Cu–Cu in Al, but by 0.08 (48%) for Ti–O in Al, whose greatest fell by 0.06 (60%). So one of under about 0.1 eV may be the cell's, even where the methods agree. Relaxing at the coarser settings can leave 0.02 eV, which is 20% of a weak binding of 0.1 eV. In five cases, denser meshes moved r²SCAN's by up to 0.024 eV (at most 14% of a case's largest), and the other two methods', with the shared correction, by up to 0.04 (at most 42%). In two, a higher cutoff with harder datasets moved them by up to 0.008 eV (5%). Those tests moved a lone guest's relaxation volume by up to 1.3 Å³ (20%). A harder search with the same potential, from another seed, found no lower pair in 6 of 6 cases. All these tests were in Al or Cu, but for one of the self-consistent mesh in Mo. Halving the smearing moves a binding energy by 0.005 eV on average (5% of a weak one), and by up to 0.025. No second code has repeated these values.", "host's_volume_per_atom_Å³": {"r²SCAN": 11.72, "PBEsol": 11.73, "RPBE": 12.4}, "lone_guests_in_r²SCAN": {"Ru": {"site": "in place of Ni", "other_sites_tried_eV_above_it": {"in place of Al": 2.31}, "neighbours_Å": "8 Al at 2.51, 6 Ni at 2.86", "off_its_site_Å": 0.0, "Bader_charge": -3.03, "moment_μB": 0.0, "relaxation_volume_Å³": 3.6, "principal_elastic_dipoles_eV": [4.0, 4.0, 4.0]}, "O": {"site": "off-centre in a vacancy of Ni", "other_sites_tried_eV_above_it": {"off-centre in a vacancy of Al": 2.43, "between the sites": 1.11}, "neighbours_Å": "4 Al at 1.98, 1 Ni at 1.98", "off_its_site_Å": 1.17, "Bader_charge": -1.71, "relaxation_volume_Å³": 0.8, "principal_elastic_dipoles_eV": [0.3, 0.3, 2.2]}}, "pairs": [{"distance_Å": 3.25, "binding_energy_eV": {"r²SCAN": -0.062, "PBEsol": -0.06, "RPBE": -0.032}, "of_which_the_corrections_eV": {"for_images": 0.004, "to_the_densest_mesh": -0.004}, "r²SCAN": {"their_sites'_distance_Å": 2.86, "shared_neighbours": 2, "change_in_relaxation_volume_Å³": 0.8, "host's_largest_move_Å": 0.31, "Ru": {"neighbours_Å": "2 Al at 2.48, 2 Al at 2.49, 4 Al at 2.52, 1 Ni at 2.82", "off_its_site_Å": 0.08, "Bader_charge": -3.36}, "O": {"neighbours_Å": "2 Al at 1.94, 1 Ni at 1.96, 2 Al at 2.01", "off_its_site_Å": 1.21, "Bader_charge": -1.71}}}, {"distance_Å": 3.37, "binding_energy_eV": {"r²SCAN": 0.089, "PBEsol": 0.087, "RPBE": 0.084}, "of_which_the_corrections_eV": {"for_images": 0.002, "to_the_densest_mesh": 0.0}, "r²SCAN": {"their_sites'_distance_Å": 4.05, "shared_neighbours": 3, "change_in_relaxation_volume_Å³": -0.1, "host's_largest_move_Å": 0.29, "Ru": {"neighbours_Å": "2 Al at 2.51, 4 Al at 2.52, 2 Al at 2.53, 3 Ni at 2.86", "off_its_site_Å": 0.01, "Bader_charge": -3.01}, "O": {"neighbours_Å": "2 Al at 1.95, 2 Al at 1.99, 1 Ni at 2.00", "off_its_site_Å": 1.15, "Bader_charge": -1.71}}}, {"distance_Å": 4.04, "binding_energy_eV": {"r²SCAN": -0.02, "PBEsol": -0.014, "RPBE": -0.001}, "of_which_the_corrections_eV": {"for_images": 0.002, "to_the_densest_mesh": 0.002}, "r²SCAN": {"their_sites'_distance_Å": 2.86, "shared_neighbours": 0, "change_in_relaxation_volume_Å³": 0.2, "host's_largest_move_Å": 0.28, "Ru": {"neighbours_Å": "4 Al at 2.50, 4 Al at 2.51, 1 Ni at 2.84", "off_its_site_Å": 0.03, "Bader_charge": -3.4}, "O": {"neighbours_Å": "4 Al at 1.98, 1 Ni at 1.99", "off_its_site_Å": 1.15, "Bader_charge": -1.71}}}, {"distance_Å": 4.15, "binding_energy_eV": {"r²SCAN": 0.119, "PBEsol": 0.114, "RPBE": 0.106}, "of_which_the_corrections_eV": {"for_images": 0.002, "to_the_densest_mesh": 0.003}, "r²SCAN": {"their_sites'_distance_Å": 4.05, "shared_neighbours": 1, "change_in_relaxation_volume_Å³": -0.1, "host's_largest_move_Å": 0.28, "Ru": {"neighbours_Å": "2 Al at 2.50, 2 Al at 2.51, 2 Al at 2.52, 1 Al at 2.53, 1 Al at 2.54, 1 Ni at 2.85", "off_its_site_Å": 0.04, "Bader_charge": -3.02}, "O": {"neighbours_Å": "1 Al at 1.95, 2 Al at 1.98, 1 Al at 1.99, 1 Ni at 2.00", "off_its_site_Å": 1.15, "Bader_charge": -1.72}}}, {"distance_Å": 4.34, "binding_energy_eV": {"r²SCAN": 0.05, "PBEsol": 0.045, "RPBE": 0.039}, "of_which_the_corrections_eV": {"for_images": 0.003, "to_the_densest_mesh": 0.004}, "r²SCAN": {"their_sites'_distance_Å": 4.96, "shared_neighbours": 1, "change_in_relaxation_volume_Å³": 0.0, "host's_largest_move_Å": 0.3, "Ru": {"neighbours_Å": "1 Al at 2.50, 2 Al at 2.51, 3 Al at 2.52, 1 Al at 2.53, 1 Al at 2.55, 1 Ni at 2.85", "off_its_site_Å": 0.03, "Bader_charge": -2.97}, "O": {"neighbours_Å": "1 Al at 1.94, 1 Ni at 1.97, 2 Al at 1.98, 1 Al at 1.99", "off_its_site_Å": 1.19, "Bader_charge": -1.72}}}, {"distance_Å": 4.91, "binding_energy_eV": {"r²SCAN": 0.049, "PBEsol": 0.049, "RPBE": 0.044}, "of_which_the_corrections_eV": {"for_images": 0.0, "to_the_densest_mesh": 0.006}, "r²SCAN": {"their_sites'_distance_Å": 4.05, "shared_neighbours": 0, "change_in_relaxation_volume_Å³": 0.0, "host's_largest_move_Å": 0.28, "Ru": {"neighbours_Å": "2 Al at 2.50, 4 Al at 2.52, 2 Al at 2.53, 1 Ni at 2.85", "off_its_site_Å": 0.02, "Bader_charge": -3.01}, "O": {"neighbours_Å": "4 Al at 1.98, 1 Ni at 1.98", "off_its_site_Å": 1.16, "Bader_charge": -1.71}}}], "greatest_binding_energy_of_these_eV": {"r²SCAN": 0.119, "PBEsol": 0.114, "RPBE": 0.106}, "the_methods'_agreement": {"r²SCAN's_lowest_form_within_0.15_Å_of_the_closest": "attracts in r²SCAN, PBEsol and RPBE", "each_method's_lowest_form": "attracts in r²SCAN, PBEsol and RPBE", "methods_that_prefer_another_form_than_r²SCAN's_by_over_0.02_eV": "none"}, "pairing_constant": {"about": "The number of pairs over the product of the lone guests' numbers, all three counted per host atom, in a dilute solution at equilibrium. It's summed over the listed forms that bind, each by its number of orientations, and has no vibrational or magnetic entropy, so it's good only to an order of magnitude at best. It's less sure where a lone guest rattles on its site, as F does in Cu, whose 24 orientations could as well count as one. The guests may not move fast enough to reach it.", "log10_at_100_°C": {"r²SCAN": 2.7, "PBEsol": 2.7, "RPBE": 2.6}, "log10_at_400_°C": {"r²SCAN": 2.1, "PBEsol": 2.1, "RPBE": 2.1}}, "atoms_near_r²SCAN's_lowest_pair_Å": "Ru 0.00 0.00 0.00; O -2.82 2.82 1.14; Al -1.46 1.46 1.42; Al -1.45 4.23 1.39; Al -4.23 1.45 1.39; Al -4.22 4.22 1.38; Ni -2.84 2.84 3.14; Al -1.44 1.44 -1.45; Al -1.41 -1.48 -1.46; Al 1.48 1.41 -1.46; Al 1.48 1.42 1.45; Al -1.42 -1.48 1.45; Al 1.47 -1.47 -1.44; Al 1.48 -1.48 1.44; Ni 0.02 -0.02 2.85; Ni -2.85 -0.11 -0.01; Ni 0.11 2.85 -0.01; Ni 0.02 -0.02 -2.87; Ni 0.03 -2.88 0.00; Ni 2.88 -0.03 0.00; Ni -5.77 2.83 -0.01; Ni -2.83 5.77 -0.01; Al -4.26 1.43 -1.43; Al -1.43 4.26 -1.43; Al -4.24 4.24 -1.43; Ni 0.02 2.85 2.85; Ni -2.85 -0.02 2.85; Ni -2.84 5.69 2.83; Ni -5.69 2.84 2.83", "doubts": ["Some of these results are doubtful; see the notes after them."], "notes_on_the_results": {"doubts": ["Alone, O is in effect an interstitial bound to a vacancy, so part of a binding may be to the vacancy."]}, "run_times": ["a reference's energy against its size, by r²SCAN in VASP, 3 runs (2 to 4 atoms): 86 to 297 s each on 32 vCPUs (AMD EPYC).", "a reference's energy against its size, by PBEsol in VASP (2 atoms): 44 s on 32 vCPUs (AMD EPYC).", "a reference's energy against its size, by RPBE in VASP (2 atoms): 51 s on 32 vCPUs (AMD EPYC).", "a relaxation by r²SCAN at the quick settings, in VASP, 18 runs (108 to 109 atoms): 941 to 7,756 s each on 32 vCPUs (AMD EPYC, Intel Xeon).", "the strained host, for its stiffness, by r²SCAN in VASP, 6 runs (2 atoms): 2,172 to 2,793 s each on 32 vCPUs (AMD EPYC, Intel Xeon).", "tests of the perfect cell for a distortion and a moment, by r²SCAN in VASP (108 atoms): 7,415 s on 32 vCPUs (AMD EPYC).", "a single point by r²SCAN at the final settings, and on a denser mesh with its density held, in VASP, 14 runs (108 to 109 atoms): 1,847 to 13,568 s each on 32 vCPUs (AMD EPYC, Intel Xeon).", "a search with the learned potential PET-MAD, 9 runs: 32 to 177 s each on 8 vCPUs (AMD EPYC, Intel Xeon).", "a single point by PBEsol at the final settings, in VASP, 9 runs (108 atoms): 435 to 2,627 s each on 32 vCPUs (AMD EPYC, Intel Xeon).", "a single point by RPBE at the final settings, in VASP, 9 runs (108 atoms): 656 to 2,985 s each on 32 vCPUs (AMD EPYC, Intel Xeon)."]}